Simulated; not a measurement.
{"formula": "LiTa2Ru3", "space_group": "P4/mmm", "property": "Bader charges", "method": {"name": "r²SCAN, with Bader's analysis of the density", "program": "our DFT code", "known_error": "In our tests on over 100 crystals, our DFT code's and VASP's mean charges of an element differed by 0.01 e in the median, and by about 0.3 e at most, in perchlorates, where our DFT code's match a calculation with all the electrons."}, "notes": ["A Bader charge is not an oxidation state: in a salt it's usually smaller, and in an alloy it also counts how the atoms share the space.", "Our own script averages the atoms' charges, and gives any maximum of the density on a bond between two like atoms of a non-metal or metalloid to those atoms.", "Electrons between the atoms, as in an electride, count as an atom's unless the density has a maximum there.", "The values leave out spin–orbit coupling."], "structure": {"cell": {"a": 3.13, "c": 8.982}, "sites": [["Li", "1a", 0, 0, 0], ["Ta", "2g", 0, 0, 0.3148], ["Ru", "1d", 0.5, 0.5, 0.5], ["Ru", "2h", 0.5, 0.5, 0.1589]], "relaxed_in": "r²SCAN", "starting_structure": "a guess, made by putting other elements into another crystal's structure, and relaxing or resizing it with learned potentials"}, "values": {"mean_charges_e": {"Li": 0.83, "Ta": 1.31, "Ru": -1.15}, "mean_basin_volumes_Å3": {"Li": 2.9, "Ta": 13.1, "Ru": 19.7}}, "ground_state": {"method": "r²SCAN", "program": "our DFT code", "energy_above_hull_meV_per_atom": 0, "magnetic_order": "none"}, "run_times": {"this_property": ["Our DFT code, r²SCAN single point with Bader charges (6 atoms, 968 k-points): 24 s on 4 vCPUs (Intel Xeon)."]}}